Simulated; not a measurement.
{"formula": "Zr3Ti2In3", "space_group": "P6_3/mcm", "property": "Bader charges", "method": {"name": "r²SCAN, with Bader's analysis of the density", "program": "our DFT code", "known_error": "In our tests on over 100 crystals, our DFT code's and VASP's mean charges of an element differed by 0.01 e in the median, and by about 0.3 e at most, in perchlorates, where our DFT code's match a calculation with all the electrons."}, "notes": ["A Bader charge is not an oxidation state: in a salt it's usually smaller, and in an alloy it also counts how the atoms share the space.", "Our own script averages the atoms' charges, and gives any maximum of the density on a bond between two like atoms of a non-metal or metalloid to those atoms.", "Electrons between the atoms, as in an electride, count as an atom's unless the density has a maximum there.", "The remaining notes are on the crystal's structure and ground state.", "r²SCAN can give a metal moments that are too large, or that the real one lacks, and can choose the wrong order."], "caution": "The crystal's structure or ground state is in some doubt; see the notes after the results.", "values": {"mean_charges_e": {"Zr": 0.99, "Ti": 0.97, "In": -1.64}, "mean_basin_volumes_Å3": {"Zr": 19.5, "Ti": 13.6, "In": 28.4}}, "structure": {"cell": {"a": 8.346, "c": 5.66}, "sites": [["Zr", "6g", 0.2344, 0, 0.25], ["Ti", "4d", "1/3", "2/3", 0], ["In", "6g", 0.5961, 0, 0.25]], "relaxed_in": "r²SCAN", "starting_structure": "a guess, made by putting other elements into another crystal's structure, and relaxing or resizing it with learned potentials"}, "ground_state": {"method": "r²SCAN", "program": "our DFT code", "energy_above_hull_meV_per_atom": 16, "magnetic_order": "ferromagnetic", "kind_of_order_is_decided_in_this_method": false}, "notes_on_the_results": {"notes": ["The remaining notes are on the crystal's structure and ground state.", "The magnetic order is undecided, since the lowest states are too close to rank with confidence."]}, "run_times": {"this_property": ["Our DFT code, r²SCAN single point with Bader charges (16 atoms, 324 k-points, spin-polarised): 42 s on 16 vCPUs (AMD EPYC)."]}}